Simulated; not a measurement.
{"material": "P4/nmm SnO(001) on Fm-3m YN(100)", "family": "junctions of semiconductors and insulators", "design": {"substrate": "YN", "film": "SnO", "fit": 1}, "method": "One abrupt interface between two stoichiometric slabs in vacuum, at 0 K, with the film strained to the substrate. Indices are on the axes of each space group's standard setting. Each crystal was relaxed beforehand in r²SCAN+rVV10 in VASP. The learned potential PET-MAD ranked its faces and endings, and with D3 chose the arrangement, and but for magnetic metals and some other magnets set the film's thinning and inner displacements and each slab's far face, which DFT holds as they are. r²SCAN+rVV10 in our DFT code (PAW, 480 eV, dipole correction) relaxed up to 6 Å on each side of the interface, and the same atoms of each slab alone, for up to three pairs of endings. The values are those of the pair with the highest work of separation less the cost of its two cuts, which is the potential's less what the bare slabs gain in DFT. Band edges are those of the unstrained bulk crystals in HSE06, plus any spin–orbit shift from r²SCAN in VASP, lined up by the atoms' potentials in each slab's middle, and followed to the interface along any field there.", "check_against_measurements": {"summary": "The valence offsets were compared with published measurements on 103 pairs, whatever face was measured, and the conduction offsets on 40, many of them derived from measured gaps. They were 0.91 and 0.93 eV off (root mean square). Half of the valence offsets were within 0.38 eV, but 19 missed by over 1 eV, and the worst by 3.9 eV. Sorted afterwards, those with a face that is said to be made neutral by a partly filled plane, or with a warning of a field, did no better than predicting no change, and those with a gap of over 6 eV were about 1.2 eV off. The work and the dipole are unchecked. About a fifth of the library was added after this comparison: most of its magnets, ordered alloys and semimetals, every crystal of over 24 atoms, and those with Pr, Nd or a noble gas.", "properties": {"valence offset": {"bar": "missed, with a mean error in a change of 0.92 eV, against a bar of 0.35 and 1.76 for predicting no change", "least_change_taken_as_resolved": "0.95 eV"}, "conduction offset": {"bar": "missed, with a mean error in a change of 0.70 eV, against a bar of 0.35 and 1.42 for predicting no change", "least_change_taken_as_resolved": "0.95 eV"}}}, "known_limit": "Our DFT code often warns that a k-mesh, which is shifted off Γ, lacks the crystal's symmetry. For 107 bulk crystals with that warning, the HSE06 gaps were within 0.1 eV of VASP's. Its effect on the slabs is untested.", "warnings": ["Nothing tests how far the two crystals would react in time, or whether this interface could be grown. Other faces, endings or oxygen contents can give very different values."], "caution": "Some of these results are doubtful; see the notes after them.", "substrate": {"formula": "YN", "space_group": "Fm-3m", "lattice_lengths_A": [4.887, 4.887, 4.887], "face": "(100)", "cells_in_the_ending": 1, "outer_planes_before_relaxing": "YN, YN at 2.4 Å", "on_the_relaxed_bare_face": "each element's outermost atom lies at a depth of 0.0 Å for Y and 0.0 Å for N", "hse06_gap_eV": 1.06, "r2scan_rvv10_gap_without_spin_orbit_coupling_eV": 0.55, "spin_orbit_coupling_included": true, "bare_ionisation_energy_eV": 3.98, "bare_electron_affinity_eV": 2.92}, "film": {"formula": "SnO", "space_group": "P4/nmm", "lattice_lengths_A": [3.797, 3.797, 4.771], "face": "(001)", "cells_in_the_ending": 1, "outer_planes_before_relaxing": "Sn, O₂ at 1.2 Å, Sn at 2.3 Å", "on_the_relaxed_bare_face": "each element's outermost atom lies at a depth of 0.0 Å for Sn and 1.1 Å for O", "note": "The lattice lengths are the unstrained crystal's, and the bare levels the strained film's.", "hse06_gap_eV": 0.24, "r2scan_rvv10_gap_without_spin_orbit_coupling_eV": -0.01, "spin_orbit_coupling_included": true, "bare_ionisation_energy_eV": 4.3, "bare_electron_affinity_eV": 4.06}, "fit": "4 cells of SnO(001) on 5 of YN(100), with [010] along [01-3], in 59.7 Å² and 180 atoms; the film is strained by +1.7% and +1.7% in the plane and −0.5% along its normal", "values": {"valence_offset_eV": -0.02, "conduction_offset_eV": -0.84, "work_of_separation_J_per_m2": 0.41, "shortest_distance_across_A": 3.55, "interface_dipole_eV": 0.3, "alignment": "between types I and II, as the two valence edges are nearly level"}, "standard_errors": {"valence_offset_eV": 0.2, "conduction_offset_eV": 0.2, "interface_dipole_eV": 0.2}, "definitions": {"valence_offset_eV": "The film's valence edge less the substrate's.", "conduction_offset_eV": "The film's conduction edge less the substrate's.", "work_of_separation_J_per_m2": "The energy to part the interface into two relaxed slabs, with the film still strained.", "shortest_distance_across_A": "The shortest distance between an atom of the substrate and one of the film.", "interface_dipole_eV": "How far joining raises the film's levels against the substrate's, from where a common vacuum level puts them.", "standard_errors": "Rough allowances for tied endings, a field in a slab, charge in r²SCAN's bands or a semimetal's gap on the k-mesh. They aren't statistical, and leave out the method's own error."}, "search": ["the learned potential PET-MAD, with D3's dispersion, relaxed 32 placings, and has a work of separation of 0.56 J/m² for this one", "YN ends, before relaxing and in one cell of its face, in YN, YN at 2.4 Å", "SnO ends, before relaxing and in one cell of its face, in Sn, O₂ at 1.2 Å, Sn at 2.3 Å"], "other_endings": [], "bonding": "shortest distance across 3.55 Å (Sn–Y, the film's atom first); contacts within 1.17 times their covalent radii and 0.7 Å of both atoms' shortest: Sn–Y 6.7 per nm² at 3.55–3.57 Å", "structure": {"cell_A": [[3.455, 6.911, 0.0], [-6.911, 3.455, 0.0], [0.0, 0.0, 60.48]], "symbols": "Y N Y N Y N Y N Y N Y N Y N Y N Y N Y N Y N Y N Y N Y N Y N Y N Y N Y N Y N Y N Y N Y N Y N Y N Y N Y N Y N Y N Y N Y N Y N Y N Y N Y N Y N Y N Y N Y N Y N Y N Y N Y N Y N Y N Y N Y N Y N Y N Y N Y N Sn O O Sn Sn O O Sn Sn O O Sn Sn O O Sn Sn O O Sn Sn O O Sn Sn O O Sn Sn O O Sn Sn O O Sn Sn O O Sn Sn O O Sn Sn O O Sn Sn O O Sn Sn O O Sn Sn O O Sn Sn O O Sn Sn O O Sn Sn O O Sn Sn O O Sn Sn O O Sn", "substrate_atoms": 100, "positions_from_the_learned_potential_A": [[-1.73, 5.18, 6.84], [-0.0, 6.91, 6.88], [-3.45, 3.46, 9.22], [-1.73, 5.18, 9.21], [-1.73, 5.18, 11.68], [-0.0, 3.46, 11.68], [-0.0, 6.91, 14.12], [-1.73, 5.18, 14.12], [-1.73, 5.18, 16.56], [-3.46, 6.91, 16.56], [-3.46, 3.46, 19.01], [-1.73, 5.18, 19.01], [-1.73, 5.18, 21.45], [-0.0, 3.46, 21.45], [-3.46, 3.46, 23.89], [-1.73, 5.18, 23.89], [-1.73, 5.19, 26.36], [-3.46, 6.92, 26.36], [-3.45, 3.45, 28.78], [-1.75, 5.16, 28.68], [-1.73, 8.64, 6.84], [-3.46, 3.45, 6.88], [-3.45, 6.91, 9.22], [-1.73, 8.64, 9.21], [-1.73, 8.64, 11.68], [-0.0, 6.91, 11.68], [-3.46, 3.46, 14.12], [-1.73, 8.64, 14.12], [-1.73, 8.64, 16.56], [-3.46, 10.37, 16.56], [-3.46, 6.91, 19.01], [-1.73, 8.64, 19.01], [-1.73, 8.64, 21.45], [-0.0, 6.91, 21.45], [-3.46, 6.91, 23.89], [-1.73, 8.64, 23.89], [-1.73, 8.64, 26.37], [-6.91, 3.46, 26.36], [-3.47, 6.91, 28.78], [-1.73, 8.64, 28.69], [-5.18, 5.18, 6.84], [-3.46, 6.91, 6.88], [-6.91, 3.46, 9.22], [-5.19, 5.18, 9.21], [-5.18, 5.18, 11.68], [-3.46, 3.46, 11.68], [-3.46, 6.91, 14.12], [-5.18, 5.18, 14.12], [-5.18, 5.18, 16.56], [-0.0, 3.46, 16.56], [0.0, 0.0, 19.01], [-5.18, 5.18, 19.01], [-5.18, 5.18, 21.45], [-3.46, 3.46, 21.45], [0.0, 0.0, 23.89], [-5.18, 5.18, 23.89], [-5.18, 5.18, 26.36], [-0.0, 3.46, 26.36], [0.0, 0.01, 28.78], [-5.17, 5.21, 28.68], [1.73, 5.18, 6.84], [3.45, 6.91, 6.88], [0.0, 3.46, 9.22], [1.72, 5.18, 9.21], [1.73, 5.18, 11.68], [-3.46, 6.91, 11.68], [-3.46, 10.37, 14.12], [1.73, 5.18, 14.12], [1.73, 5.18, 16.56], [-0.0, 6.91, 16.56], [-0.0, 3.46, 19.01], [1.73, 5.18, 19.01], [1.73, 5.18, 21.45], [-3.46, 6.91, 21.45], [-0.0, 3.46, 23.89], [1.73, 5.18, 23.89], [1.73, 5.19, 26.36], [-0.01, 6.91, 26.36], [-0.0, 3.45, 28.72], [1.7, 5.2, 28.68], [-1.73, 1.73, 6.84], [-0.0, 3.45, 6.88], [0.0, 6.91, 9.22], [-1.73, 1.73, 9.21], [-1.73, 1.73, 11.68], [3.46, 6.91, 11.68], [-0.0, 3.46, 14.12], [-1.73, 1.73, 14.12], [-1.73, 1.73, 16.56], [-3.46, 3.46, 16.56], [-0.0, 6.91, 19.01], [-1.73, 1.73, 19.01], [-1.73, 1.73, 21.45], [3.46, 6.91, 21.45], [-0.0, 6.91, 23.89], [-1.73, 1.73, 23.89], [-1.73, 1.72, 26.36], [-3.46, 3.45, 26.36], [-0.01, 6.9, 28.77], [-1.71, 1.71, 28.68], [-0.04, 3.46, 53.64], [-0.91, 1.73, 52.5], [-5.23, 6.05, 52.5], [-6.09, 4.32, 51.36], [-0.04, 3.45, 48.74], [-0.91, 1.72, 47.61], [-5.22, 6.04, 47.61], [-6.09, 4.31, 46.48], [-0.04, 3.45, 43.99], [-0.91, 1.72, 42.87], [-5.22, 6.04, 42.86], [-6.09, 4.31, 41.73], [-0.04, 3.45, 39.25], [-0.91, 1.72, 38.12], [-5.22, 6.04, 38.12], [-6.09, 4.31, 36.98], [-0.04, 3.45, 34.4], [-0.92, 1.73, 33.25], [-5.22, 6.03, 33.24], [-6.1, 4.28, 32.17], [1.69, 6.91, 53.64], [0.82, 5.18, 52.5], [-3.5, 9.5, 52.5], [-4.36, 7.78, 51.36], [1.69, 6.9, 48.74], [0.82, 5.18, 47.61], [-3.5, 9.49, 47.61], [-4.36, 7.77, 46.48], [1.69, 6.9, 43.99], [0.82, 5.18, 42.87], [-3.5, 9.49, 42.86], [-4.36, 7.77, 41.73], [1.69, 6.9, 39.25], [0.82, 5.18, 38.12], [-3.5, 9.49, 38.12], [-4.36, 7.77, 36.98], [1.69, 6.91, 34.43], [0.84, 5.18, 33.25], [-3.5, 9.48, 33.3], [-4.32, 7.76, 32.17], [-3.5, 5.19, 53.64], [-4.36, 3.46, 52.5], [-1.77, 4.32, 52.5], [-2.63, 2.59, 51.36], [-3.5, 5.18, 48.74], [-4.36, 3.45, 47.61], [-1.77, 4.31, 47.61], [-2.63, 2.58, 46.48], [-3.5, 5.18, 43.99], [-4.36, 3.45, 42.87], [-1.77, 4.31, 42.86], [-2.63, 2.58, 41.73], [-3.5, 5.18, 39.25], [-4.36, 3.45, 38.12], [-1.77, 4.31, 38.12], [-2.63, 2.58, 36.98], [-3.49, 5.18, 34.43], [-4.38, 3.46, 33.3], [-1.76, 4.33, 33.25], [-2.66, 2.61, 32.17], [-1.77, 8.64, 53.64], [-2.63, 6.91, 52.5], [-0.04, 7.78, 52.5], [-0.91, 6.05, 51.36], [-1.77, 8.63, 48.74], [-2.63, 6.9, 47.61], [-0.04, 7.76, 47.61], [-0.91, 6.04, 46.48], [-1.77, 8.63, 43.99], [-2.63, 6.9, 42.87], [-0.04, 7.76, 42.86], [-0.91, 6.04, 41.73], [-1.77, 8.63, 39.25], [-2.63, 6.9, 38.12], [-0.04, 7.76, 38.12], [-0.91, 6.04, 36.98], [-1.77, 8.64, 34.47], [-2.61, 6.91, 33.31], [-0.03, 7.8, 33.31], [-0.88, 6.08, 32.18]], "relaxed_positions_A": [[-1.73, 5.18, 6.84], [-0.0, 6.91, 6.88], [-3.45, 3.46, 9.22], [-1.73, 5.18, 9.21], [-1.73, 5.18, 11.68], [0.0, 3.46, 11.68], [0.0, 6.91, 14.12], [-1.73, 5.18, 14.12], [-1.73, 5.18, 16.56], [-3.46, 6.91, 16.56], [-3.46, 3.46, 19.01], [-1.73, 5.18, 19.01], [-1.73, 5.18, 21.45], [0.0, 3.46, 21.45], [-3.46, 3.46, 23.89], [-1.73, 5.18, 23.89], [-1.73, 5.19, 26.34], [-3.46, 6.92, 26.36], [-3.44, 3.45, 28.75], [-1.75, 5.16, 28.67], [-1.73, 8.64, 6.84], [-3.46, 3.45, 6.88], [-3.45, 6.91, 9.22], [-1.73, 8.64, 9.21], [-1.73, 8.64, 11.68], [0.0, 6.91, 11.68], [-3.46, 3.46, 14.12], [-1.73, 8.64, 14.12], [-1.73, 8.64, 16.56], [-3.46, 10.37, 16.56], [-3.46, 6.91, 19.01], [-1.73, 8.64, 19.01], [-1.73, 8.64, 21.45], [0.0, 6.91, 21.45], [-3.46, 6.91, 23.89], [-1.73, 8.64, 23.89], [-1.73, 8.64, 26.35], [-6.91, 3.46, 26.36], [-3.47, 6.92, 28.75], [-1.73, 8.64, 28.7], [-5.18, 5.18, 6.84], [-3.46, 6.91, 6.88], [-6.91, 3.46, 9.22], [-5.19, 5.18, 9.21], [-5.18, 5.18, 11.68], [-3.46, 3.46, 11.68], [-3.46, 6.91, 14.12], [-5.18, 5.18, 14.12], [-5.18, 5.18, 16.56], [0.0, 3.46, 16.56], [0.0, 0.0, 19.01], [-5.18, 5.18, 19.01], [-5.18, 5.18, 21.45], [-3.46, 3.46, 21.45], [0.0, 0.0, 23.89], [-5.18, 5.18, 23.89], [-5.18, 5.18, 26.34], [-0.0, 3.46, 26.36], [0.0, 0.01, 28.75], [-5.17, 5.21, 28.68], [1.73, 5.18, 6.84], [3.45, 6.91, 6.88], [0.0, 3.46, 9.22], [1.72, 5.18, 9.21], [1.73, 5.18, 11.68], [-3.46, 6.91, 11.68], [-3.46, 10.37, 14.12], [1.73, 5.18, 14.12], [1.73, 5.18, 16.56], [0.0, 6.91, 16.56], [0.0, 3.46, 19.01], [1.73, 5.18, 19.01], [1.73, 5.18, 21.45], [-3.46, 6.91, 21.45], [0.0, 3.46, 23.89], [1.73, 5.18, 23.89], [1.73, 5.19, 26.34], [-0.01, 6.91, 26.36], [-0.0, 3.46, 28.7], [1.7, 5.2, 28.67], [-1.73, 1.73, 6.84], [-0.0, 3.45, 6.88], [0.0, 6.91, 9.22], [-1.73, 1.73, 9.21], [-1.73, 1.73, 11.68], [3.46, 6.91, 11.68], [0.0, 3.46, 14.12], [-1.73, 1.73, 14.12], [-1.73, 1.73, 16.56], [-3.46, 3.46, 16.56], [0.0, 6.91, 19.01], [-1.73, 1.73, 19.01], [-1.73, 1.73, 21.45], [3.46, 6.91, 21.45], [0.0, 6.91, 23.89], [-1.73, 1.73, 23.89], [-1.73, 1.72, 26.34], [-3.46, 3.45, 26.36], [-0.01, 6.9, 28.75], [-1.71, 1.71, 28.67], [-0.03, 3.47, 53.49], [-0.9, 1.74, 52.36], [-5.22, 6.06, 52.36], [-6.08, 4.33, 51.22], [-0.03, 3.46, 48.6], [-0.9, 1.73, 47.47], [-5.22, 6.05, 47.47], [-6.08, 4.32, 46.33], [-0.03, 3.46, 43.85], [-0.9, 1.73, 42.72], [-5.22, 6.05, 42.72], [-6.08, 4.32, 41.59], [-0.03, 3.46, 39.1], [-0.9, 1.73, 37.97], [-5.22, 6.05, 37.97], [-6.08, 4.32, 36.84], [-0.03, 3.46, 34.33], [-0.92, 1.73, 33.2], [-5.22, 6.03, 33.2], [-6.09, 4.28, 32.11], [1.7, 6.92, 53.49], [0.83, 5.19, 52.36], [-3.49, 9.51, 52.36], [-4.35, 7.79, 51.22], [1.7, 6.91, 48.6], [0.83, 5.18, 47.47], [-3.49, 9.5, 47.47], [-4.35, 7.78, 46.33], [1.7, 6.91, 43.85], [0.83, 5.18, 42.72], [-3.49, 9.5, 42.72], [-4.35, 7.78, 41.59], [1.7, 6.91, 39.1], [0.83, 5.18, 37.97], [-3.49, 9.5, 37.97], [-4.35, 7.78, 36.84], [1.7, 6.91, 34.37], [0.85, 5.18, 33.21], [-3.49, 9.48, 33.28], [-4.31, 7.76, 32.11], [-3.49, 5.2, 53.49], [-4.35, 3.47, 52.36], [-1.76, 4.33, 52.36], [-2.62, 2.6, 51.22], [-3.49, 5.18, 48.6], [-4.35, 3.46, 47.47], [-1.76, 4.32, 47.47], [-2.62, 2.59, 46.33], [-3.49, 5.18, 43.85], [-4.35, 3.46, 42.72], [-1.76, 4.32, 42.72], [-2.62, 2.59, 41.59], [-3.49, 5.18, 39.1], [-4.35, 3.46, 37.97], [-1.76, 4.32, 37.97], [-2.62, 2.59, 36.84], [-3.49, 5.18, 34.37], [-4.38, 3.46, 33.28], [-1.75, 4.34, 33.21], [-2.66, 2.6, 32.11], [-1.76, 8.65, 53.49], [-2.63, 6.92, 52.36], [-0.03, 7.79, 52.36], [-0.9, 6.06, 51.22], [-1.76, 8.64, 48.6], [-2.62, 6.91, 47.47], [-0.03, 7.77, 47.47], [-0.9, 6.05, 46.33], [-1.76, 8.64, 43.85], [-2.62, 6.91, 42.72], [-0.03, 7.77, 42.72], [-0.9, 6.05, 41.59], [-1.76, 8.64, 39.1], [-2.62, 6.91, 37.97], [-0.03, 7.77, 37.97], [-0.9, 6.05, 36.84], [-1.76, 8.64, 34.41], [-2.6, 6.91, 33.28], [-0.03, 7.8, 33.28], [-0.88, 6.09, 32.12]], "largest_force_eV_per_A": 0.058}, "notes_on_the_results": {"warnings": ["r²SCAN all but closes SnO's gap, so its edges are less sure.", "In r²SCAN's narrower gaps the two crystals' bands overlap, so charge that passes between them may make the offsets too small."]}, "run_times": ["structure search with the learned potential PET-MAD and D3 (180 atoms): 342 s on 16 vCPUs (AMD EPYC).", "r²SCAN+rVV10 potentials and edges of a bulk crystal in our DFT code, 2 runs (2 to 4 atoms): 4 to 7 s each on 16 vCPUs (AMD EPYC, Intel Xeon).", "HSE06 band edges of a bulk crystal in our DFT code, 2 runs (2 to 4 atoms): 5 to 8 s each on 16 vCPUs (AMD EPYC).", "r²SCAN+rVV10 relaxation of a slab in our DFT code, 3 runs (80 to 180 atoms): 51 to 419 s each on 16 vCPUs (AMD EPYC).", "r²SCAN+rVV10 single point of a slab in our DFT code (180 atoms): 209 s on 60 vCPUs (AMD EPYC).", "r²SCAN+rVV10 single point of a slab in our DFT code, 2 runs (80 to 100 atoms): 96 to 105 s each on 16 vCPUs (AMD EPYC)."]}